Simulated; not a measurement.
{"property": "segregation of a dopant, solute or vacancy to a planar fault", "host": "Ta", "host_structure": "bcc", "fault": "coherent twin boundary on (1 1 2)", "guest": "S on a site of Ta", "series": ["Guests on sites of Ta at the coherent twin boundary on (1 1 2) in bcc Ta"], "definition": "A segregation energy is that of the cell with the guest at a site, less that with it at the reference, 8.8 Å from the fault's middle. A negative one means that the fault binds the guest. The crystal is mirrored across the boundary. As the clean fault relaxed, its two sides moved 0.5 Å sideways from the ideal structure's.", "method": "r²SCAN, with plane waves and PAW, in a fixed periodic cell of 156 sites, in which the faults lie 18 Å apart and the guest 9.3 Å from its images. The learned potential PET-MAD, which knows no charge, relaxed 15 starts, with the guest or its neighbours pushed off each site. r²SCAN relaxed every atom, from each ideal site and from a form off it, keeping each start's symmetry, with each grain's centre held sideways. The plane waves faded out smoothly about a cutoff of 330 eV, with Gaussian smearing of 0.2 eV, and energies are taken to zero width. It was relaxed on 4×4×1 k-points, and its energy is on 7×6×2 (generalised). The DFT code's search for lower electronic states ran on each final structure, on the coarser mesh, and included magnetic ones. PBEsol and RPBE repeated the main sites as single points on r²SCAN's structures, at 300 and 300 eV. The structures were scaled by 0.993 for PBEsol and 1.010 for RPBE, which brings the pure host to that functional's own volume. There is no spin–orbit coupling, and no vibration or temperature. Neighbours are listed out to 3.49 Å, or to 1.22 times the nearest one's distance if that is more.", "known_errors": "These segregation energies haven't been checked against measurements. Wider or longer cells, or denser k-meshes, moved the energies of ten substitutional solutes in nonmagnetic elemental metals by 0.005 eV (5%) on average, and at most by 0.02. Larger cells weren't tried in compounds. A search with three times the starts and no symmetry changed one of 13 cases drawn at random, none of them an interstitial, by over 0.01 eV. That was Ni in TiN, by 0.06, which can leave its site in several directions. A metal's expansion is an estimate, corrected by the finer mesh's stress and a guessed stiffness, and can differ by 0.05 Å from its relaxed structure's.", "doubts": ["Some of these results are doubtful; see the notes after them."], "segregation_energy_on_the_site_nearest_the_fault's_middle_eV": {"r2SCAN": -0.356, "PBEsol": -0.355, "RPBE": -0.301}, "agreement": "The methods agree on the sign. They span 0.055, or 16% of their mean size.", "lowest_site_near_the_fault": {"height_ang": -2.08, "segregation_energy_eV": {"r2SCAN": -0.436, "PBEsol": -0.417, "RPBE": -0.344}}, "sites": [{"height_ang": -0.67, "segregation_energy_eV": {"r2SCAN": -0.356, "PBEsol": -0.355, "RPBE": -0.301}, "r2SCAN": {"without_the_guest": {"neighbours_ang": "1 Ta at 2.810, 2 Ta at 2.856, 2 Ta at 2.862, 1 Ta at 2.909, 4 Ta at 3.054, 1 Ta at 3.258, 2 Ta at 3.385", "bader_charge_e": 0.02}, "neighbours_ang": "1 Ta at 2.475, 2 Ta at 2.531, 1 Ta at 2.700, 1 Ta at 2.707, 1 Ta at 2.722, 1 Ta at 2.810, 1 Ta at 3.146", "move_off_the_site_ang": 0.85, "bader_charge_e": -1.39, "segregation_on_the_coarser_mesh_eV": -0.329}}, {"height_ang": -2.08, "segregation_energy_eV": {"r2SCAN": -0.436, "PBEsol": -0.417, "RPBE": -0.344}, "r2SCAN": {"without_the_guest": {"neighbours_ang": "1 Ta at 2.810, 1 Ta at 2.824, 2 Ta at 2.843, 2 Ta at 2.856, 2 Ta at 2.862, 1 Ta at 3.281, 2 Ta at 3.289, 2 Ta at 3.385", "bader_charge_e": -0.04}, "neighbours_ang": "1 Ta at 2.495, 1 Ta at 2.524, 1 Ta at 2.718, 1 Ta at 2.781, 1 Ta at 2.806, 1 Ta at 2.861, 1 Ta at 2.876, 1 Ta at 2.936, 1 Ta at 3.204, 1 Ta at 3.384, 1 Ta at 3.491", "move_off_the_site_ang": 0.57, "bader_charge_e": -1.34, "segregation_on_the_coarser_mesh_eV": -0.411}}, {"height_ang": -3.38, "segregation_energy_eV": {"r2SCAN": 0.108}, "r2SCAN": {"without_the_guest": {"neighbours_ang": "2 Ta at 2.843, 3 Ta at 2.862, 2 Ta at 2.868, 1 Ta at 2.909, 1 Ta at 3.258, 2 Ta at 3.289, 2 Ta at 3.301, 1 Ta at 3.318", "bader_charge_e": 0.02}, "neighbours_ang": "2 Ta at 2.514, 2 Ta at 2.787, 2 Ta at 2.866, 2 Ta at 2.897, 1 Ta at 3.317, 1 Ta at 3.332, 1 Ta at 3.371", "move_off_the_site_ang": 0.63, "bader_charge_e": -1.3, "segregation_on_the_coarser_mesh_eV": 0.127}}, {"height_ang": -7.44, "segregation_energy_eV": {"r2SCAN": -0.067}, "r2SCAN": {"without_the_guest": {"neighbours_ang": "7 Ta at 2.862, 1 Ta at 2.866, 3 Ta at 3.302, 3 Ta at 3.309", "bader_charge_e": 0.0}, "neighbours_ang": "1 Ta at 2.518, 3 Ta at 2.533, 1 Ta at 2.623, 1 Ta at 3.295, 3 Ta at 3.313, 2 Ta at 3.432, 2 Ta at 3.464", "move_off_the_site_ang": 0.75, "bader_charge_e": -1.33, "segregation_on_the_coarser_mesh_eV": -0.045}}, {"height_ang": -8.79, "role": "the reference", "stands_at_eV": 0.0, "r2SCAN": {"without_the_guest": {"neighbours_ang": "8 Ta at 2.862, 6 Ta at 3.307", "bader_charge_e": 0.0}, "neighbours_ang": "1 Ta at 2.499, 1 Ta at 2.522, 1 Ta at 2.531, 1 Ta at 2.553, 1 Ta at 2.629, 1 Ta at 3.262, 1 Ta at 3.307, 1 Ta at 3.338, 1 Ta at 3.352, 1 Ta at 3.363, 1 Ta at 3.426", "move_off_the_site_ang": 0.76, "bader_charge_e": -1.33}}], "relaxation_volume_at_the_reference_from_the_cell's_pressure_r2SCAN_ang3": -1.0, "clean_fault_r2SCAN": {"energy_mJ_per_m2": 255, "expansion_along_the_normal_ang": 0.04, "volume_for_each_site_ang3": 18.09}, "perfect_crystal_r2SCAN": {"space_group": "Im-3m (229)", "unstrained_cell_to_which_the_indices_refer": {"a_ang": 3.305, "b_ang": 3.305, "c_ang": 3.305, "alpha": 90.0, "beta": 90.0, "gamma": 90.0}, "bulk_modulus_at_fixed_shape_and_sites_GPa": 200}, "structures_r2SCAN": {"about": "The atoms are those nearest the guest, in Å from it, with z along the fault's normal.", "cell_ang": [[0.0, -9.348, 0.0], [8.587, 4.674, 0.0], [0.0, 0.0, 35.15]], "at_a_height_of_-0.67_ang": ["S 0.000 0.000 0.000", "Ta 1.236 -1.669 -1.347", "Ta -1.109 -1.733 1.473", "Ta -2.415 0.759 0.083", "Ta -0.046 0.718 2.602", "Ta -1.665 -1.680 -1.316", "Ta -0.613 0.734 -2.548", "Ta 1.825 -1.599 1.417", "Ta 3.051 0.761 0.099", "Ta 1.244 3.060 -1.328", "Ta -1.069 3.099 1.424", "Ta 2.253 0.729 -2.683", "Ta -1.659 3.147 -1.327", "Ta 1.862 3.102 1.426", "Ta 0.378 -4.011 0.078", "Ta 2.777 0.746 2.874", "Ta -2.968 0.735 2.796", "Ta 0.328 -1.609 -3.976", "Ta -3.485 0.739 -2.595", "Ta -3.904 -1.607 1.442", "Ta 0.799 -1.584 4.101", "Ta 4.056 -1.570 -1.292", "Ta -2.557 -3.945 0.107", "Ta -0.637 -3.952 -2.636", "Ta -0.149 -3.981 2.842", "Ta -2.059 -1.609 4.157", "Ta -2.531 -1.608 -3.976", "Ta 0.326 3.057 -3.960", "Ta 0.809 3.029 4.108", "Ta 4.079 3.044 -1.293"], "at_the_reference": ["S 0.000 0.000 0.000", "Ta -0.566 0.509 -2.381", "Ta 1.388 -1.859 -0.989", "Ta -2.446 0.529 0.380", "Ta -0.505 -1.814 1.724", "Ta -1.542 -1.874 -1.011", "Ta 1.361 2.824 -0.904", "Ta 3.235 0.551 0.404", "Ta -0.459 2.833 1.703", "Ta 2.331 0.514 -2.352", "Ta 1.397 0.565 3.007", "Ta -1.536 2.894 -1.000", "Ta -1.484 0.533 3.123", "Ta 2.400 -1.853 1.754", "Ta 0.406 -1.834 -3.678", "Ta -3.413 0.517 -2.322", "Ta -3.340 -1.806 1.721", "Ta 2.424 2.944 1.778", "Ta 0.436 -4.169 0.384", "Ta 0.404 2.847 -3.646", "Ta 4.206 -1.807 -0.954", "Ta 0.447 -1.790 4.395", "Ta -2.466 -1.826 -3.686", "Ta -0.543 -4.171 -2.320", "Ta -2.447 -4.153 0.384", "Ta 4.195 2.850 -0.948", "Ta 1.368 0.517 -5.026", "Ta 3.270 -1.824 -3.662", "Ta 4.247 0.541 3.061", "Ta -2.460 2.856 -3.681"]}, "notes_on_the_results": {"doubts": ["The two farthest sites differ by 0.067 eV, or 15% of the largest energy near the fault, so the reference is that uncertain.", "The guest lies 0.76 Å off its site at the reference, and not every direction was tried at each site. "]}, "run_times": ["r²SCAN relaxation of the perfect crystal, in the DFT code (1 atoms): 18 s on 8 vCPUs (AMD EPYC).", "a search of a boundary's structures on the learned potential PET-MAD (26 atoms): 58 s on 16 vCPUs (AMD EPYC).", "r²SCAN relaxation of a fault, with single points of it and of the perfect crystal, in the DFT code, in which at least one calculation stopped for want of memory (26 atoms): 2,275 s on 16 vCPUs (AMD EPYC).", "a search of a guest's sites and forms on the learned potential PET-MAD (156 atoms): 74 s on 16 vCPUs (AMD EPYC).", "r²SCAN runs of the wide cell without a guest, in the DFT code, 2 runs (156 atoms): 397 to 1,662 s each on 16 vCPUs (AMD EPYC, Intel Xeon).", "r²SCAN relaxation and single point of a guest at one site, in the DFT code, 9 runs (156 atoms): 4,832 to 11,884 s each on 32 vCPUs (AMD EPYC, AMD EPYC 9755, Intel Xeon).", "r²SCAN relaxation and single point of a guest at one site, in the DFT code (156 atoms): 248 s on one H100.", "PBEsol search for the perfect crystal's volume, in the DFT code (1 atoms): 7 s on 8 vCPUs (AMD EPYC).", "PBEsol single points on r²SCAN's structures, in the DFT code, 3 runs (156 atoms): 66 to 72 s each on one H100.", "RPBE search for the perfect crystal's volume, in the DFT code (1 atoms): 6 s on 8 vCPUs (AMD EPYC).", "RPBE single points on r²SCAN's structures, in the DFT code, 3 runs (156 atoms): 71 to 78 s each on one H100."]}